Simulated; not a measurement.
{"formula": "V6Mo5Sn", "space_group": "Immm", "property": "Bader charges", "method": {"name": "r²SCAN, with Bader's analysis of the density", "program": "our DFT code", "known_error": "In our tests on over 100 crystals, our DFT code's and VASP's mean charges of an element differed by 0.01 e in the median, and by about 0.3 e at most, in perchlorates, where our DFT code's match a calculation with all the electrons."}, "notes": ["Sites are numbered by element in the order of the structure's list, and are given only where an element's atoms differ by 0.05 e or more.", "A Bader charge is not an oxidation state: in a salt it's usually smaller, and in an alloy it also counts how the atoms share the space.", "Our own script averages the atoms' charges, and gives any maximum of the density on a bond between two like atoms of a non-metal or metalloid to those atoms.", "Electrons between the atoms, as in an electride, count as an atom's unless the density has a maximum there.", "The values leave out spin–orbit coupling."], "structure": {"cell": {"a": 4.353, "b": 6.198, "c": 13.088}, "sites": [["V", "4g", 0, 0.2295, 0], ["V", "8l", 0, 0.257, 0.3279], ["Mo", "2b", 0, 0.5, 0.5], ["Mo", "4i", 0, 0, 0.169], ["Mo", "4j", 0.5, 0, 0.3387], ["Sn", "2c", 0.5, 0.5, 0]], "relaxed_in": "r²SCAN", "starting_structure": "a guess, made by putting other elements into another crystal's structure, and relaxing or resizing it with learned potentials"}, "values": {"mean_charges_e": {"V": 0.66, "Mo": -0.63, "Sn": -0.78}, "charges_of_unlike_sites_e": {"Mo1": -0.68, "Mo2": -0.6, "Mo3": -0.64}, "mean_basin_volumes_Å3": {"V": 11.0, "Mo": 18.1, "Sn": 20.2}}, "ground_state": {"method": "r²SCAN", "program": "our DFT code", "energy_above_hull_meV_per_atom": 26, "magnetic_order": "none"}, "run_times": {"this_property": ["Our DFT code, r²SCAN single point with Bader charges (12 atoms, 480 k-points): 66 s on 4 vCPUs (AMD EPYC)."]}}